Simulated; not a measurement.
{"material": "amorphous As₄₁Ga₁₄Te₄₅", "family": "chalcogenide glasses", "design": {"Ge": 0, "As": 41, "Sb": 0, "Si": 0, "Ga": 14, "chalcogens": {"Te": 100}}, "nominal_atomic_percent": {"As": 41, "Ga": 14, "Te": 45.0}, "method": "One small cell of this glass, which a learned potential quenched from the melt. r²SCAN-D3 in the DFT code relaxed the atoms without spin, in a cell whose volume the potential had set, and HSE06 was run on the result. A gap lies between a cell's highest filled and lowest empty levels at Γ. The gap without tail states leaves about four orbitals per hundred atoms out of each band. The formation energy is from the elements' crystals, with no correction. The quench is many orders of magnitude faster than any real melt's, and the glass has no hydrogen or pores, so a deposited film may be denser or lighter. This composition may crystallise or unmix when it is really melted. In tests r²SCAN-D3 lowered the potential's resting cells by 20 to 75 meV/atom, so the potential's structures are approximate.", "check_against_measurements": "None of these values has been checked against measurements.", "atoms_in_the_cell": {"As": 32, "Ga": 12, "Te": 36}, "shows_crystalline_order": false, "formation_energy_ev_per_atom": -0.036, "r2scan_gap_ev": 0.837, "r2scan_gap_without_tail_states_ev": 1.214, "hse06_gap_ev": 1.187, "hse06_gap_without_tail_states_ev": 1.581, "relaxation": {"converged": true, "steps": 27, "energy_change_ev": -2.552, "largest_force_left_ev_per_angstrom": 0.038}, "structure_from_the_learned_potential": {"cubic_cell_side_angstrom": 13.627, "positions_angstrom": {"As": [[12.623, 11.016, 1.847], [1.638, 4.542, 8.749], [7.728, 1.328, 9.135], [6.5, 12.415, 7.077], [2.941, 7.609, 0.4], [7.973, 12.408, 3.816], [9.676, 10.108, 0.704], [5.182, 6.45, 8.158], [0.05, 3.604, 12.139], [11.143, 12.681, 11.683], [9.707, 0.366, 6.484], [3.368, 7.418, 9.581], [10.501, 2.294, 5.093], [2.941, 9.661, 8.598], [0.5, 7.741, 13.564], [12.492, 5.579, 11.125], [6.706, 8.309, 7.792], [7.412, 0.518, 5.505], [4.534, 8.854, 11.215], [10.405, 12.19, 4.941], [2.611, 7.01, 2.805], [9.77, 5.183, 2.957], [5.588, 2.219, 13.614], [8.529, 6.935, 1.647], [0.599, 7.396, 11.132], [12.143, 3.695, 0.474], [3.873, 4.933, 3.242], [0.493, 12.6, 2.926], [5.404, 9.978, 9.143], [2.512, 9.119, 6.229], [5.614, 1.79, 10.26], [8.755, 9.126, 2.793]], "Ga": [[12.933, 12.92, 5.101], [3.135, 2.395, 0.446], [0.636, 10.242, 0.088], [7.654, 12.131, 11.687], [9.339, 1.9, 10.944], [12.715, 9.816, 7.681], [4.05, 12.623, 13.4], [8.023, 5.121, 9.921], [0.365, 2.623, 3.28], [10.647, 8.617, 4.322], [3.829, 7.033, 6.206], [4.158, 1.644, 8.211]], "Te": [[8.976, 0.315, 13.075], [5.655, 4.802, 11.068], [9.508, 11.438, 10.015], [7.62, 3.755, 3.572], [2.332, 4.633, 12.914], [10.275, 1.018, 2.787], [2.882, 2.04, 3.068], [8.711, 7.576, 9.317], [3.154, 10.376, 0.975], [3.978, 13.003, 6.906], [5.705, 0.109, 1.496], [6.525, 10.643, 5.124], [5.196, 12.771, 10.914], [5.046, 7.344, 3.854], [10.228, 6.228, 5.3], [11.739, 1.146, 10.205], [10.365, 7.684, 13.547], [5.95, 4.488, 1.41], [0.347, 12.057, 7.35], [1.876, 0.396, 12.968], [13.356, 4.973, 2.412], [1.694, 1.965, 9.038], [12.822, 0.977, 1.5], [9.495, 4.292, 11.923], [4.881, 3.386, 6.387], [6.312, 7.307, 12.338], [12.402, 9.205, 10.344], [7.189, 10.195, 13.403], [8.236, 3.53, 7.842], [2.358, 4.732, 6.079], [12.638, 4.795, 8.64], [13.058, 8.937, 3.354], [0.353, 11.393, 11.357], [10.261, 10.053, 6.59], [0.355, 7.743, 6.727], [13.089, 1.971, 5.685]]}}, "structure_relaxed_by_dft": {"cubic_cell_side_angstrom": 13.627, "positions_angstrom": {"As": [[12.536, 10.789, 1.776], [1.64, 4.595, 8.583], [7.602, 1.186, 9.659], [6.579, 12.412, 6.993], [2.81, 7.313, 0.02], [8.3, 12.153, 3.834], [9.437, 10.142, 1.084], [5.726, 6.696, 7.813], [13.534, 3.861, 11.652], [10.793, 12.67, 12.132], [9.8, 0.275, 6.639], [3.944, 7.26, 9.451], [10.51, 2.17, 5.204], [3.548, 9.609, 8.685], [0.371, 7.732, 13.274], [12.503, 5.927, 10.745], [7.252, 8.61, 7.746], [7.636, 0.381, 5.369], [4.948, 8.75, 11.109], [10.572, 12.114, 5.122], [2.511, 6.815, 2.475], [9.837, 4.942, 2.847], [5.55, 2.179, 0.178], [8.754, 6.849, 1.623], [0.696, 7.62, 10.802], [11.907, 3.451, 13.477], [3.736, 4.777, 3.17], [0.382, 12.494, 2.784], [5.975, 10.08, 9.244], [3.004, 9.303, 6.298], [5.355, 1.6, 10.607], [8.819, 8.811, 3.09]], "Ga": [[13.054, 12.835, 5.014], [3.071, 2.513, 0.192], [0.56, 10.188, 13.605], [7.309, 11.886, 12.187], [9.145, 2.009, 11.411], [12.945, 9.93, 7.598], [3.769, 12.682, 0.04], [7.434, 5.413, 9.178], [13.599, 2.822, 2.897], [10.896, 8.383, 4.321], [4.098, 7.121, 5.932], [4.104, 1.534, 8.434]], "Te": [[8.647, 0.21, 13.385], [6.146, 4.789, 11.357], [9.192, 11.321, 10.47], [7.384, 4.084, 3.747], [2.311, 4.691, 12.498], [10.083, 1.121, 2.801], [2.547, 2.338, 2.798], [9.082, 7.433, 9.233], [3.023, 10.325, 0.927], [4.055, 13.003, 6.964], [5.385, 0.156, 1.828], [6.424, 10.726, 4.972], [4.929, 12.606, 11.212], [4.906, 7.506, 3.384], [10.464, 5.932, 5.185], [11.528, 1.128, 10.703], [10.391, 7.989, 13.522], [5.837, 4.528, 1.506], [0.235, 12.318, 7.418], [1.637, 0.481, 12.995], [12.789, 5.04, 1.8], [1.548, 2.009, 8.757], [12.63, 0.733, 1.483], [9.526, 4.367, 12.529], [5.051, 3.521, 6.939], [6.596, 7.369, 12.576], [12.417, 9.409, 10.277], [6.776, 10.151, 0.451], [7.948, 3.125, 7.937], [2.573, 4.79, 6.046], [12.666, 4.977, 8.313], [13.294, 8.931, 3.423], [0.23, 11.566, 11.326], [10.448, 9.91, 6.574], [0.854, 7.95, 6.953], [13.118, 1.993, 5.381]]}}, "run_times": ["a learned potential's quench at 0.5 K/ps in LAMMPS, 4 melts to a run, 4 runs (400 atoms): 4,960 to 5,501 s each on 4 vCPUs (Intel Xeon).", "a learned potential's quench of 6 small cells in LAMMPS (80 atoms): 190 s on 4 vCPUs (Intel Xeon).", "r²SCAN-D3 relaxation, 6 runs (80 atoms): 113 to 676 s each on 16 vCPUs (AMD EPYC, Intel Xeon).", "r²SCAN-D3 single point, 6 runs (80 atoms): 9 to 34 s each on 16 vCPUs (AMD EPYC, Intel Xeon).", "HSE06 single point, 6 runs (80 atoms): 31 to 62 s each on 16 vCPUs (AMD EPYC, Intel Xeon)."]}